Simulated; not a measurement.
{"formula": "Sr10Ge6F", "space_group": "I-42m", "property": "plasma frequency and Fermi velocity", "method": {"name": "r²SCAN", "program": "The DFT code and BoltzTraP2 26.3.1", "known_error": "In our tests on 28 metals, its plasma frequencies missed the measured ones by 13% in the median and were mostly too high, most of all in the magnets Fe and FeSn, at 1.7 and 2.6 times the measured."}, "notes": ["BoltzTraP2 interpolated the bands from 301 irreducible k-points. The sums over the Fermi surface are at 300 K, without spin–orbit coupling. The plasma frequency is Drude's, unscreened. All electrons are taken to have one mean free path λ, which isn't calculated. Correlations that make electrons heavier are left out.", "These are the figures of the magnetic order that is given, and can change much with that order."], "caution": "The crystal's structure or ground state is in some doubt; see the notes after the results.", "structure": {"cell": {"a": 8.112, "c": 15.778}, "sites": [["Sr", "4d", 0, 0.5, 0.25], ["Sr", "8i", 0.1679, 0.1679, 0.1007], ["Sr", "8i", 0.1784, 0.1784, 0.3907], ["Ge", "4c", 0, 0.5, 0], ["Ge", "8i", 0.1122, 0.1122, 0.7485], ["F", "2a", 0, 0, 0]], "relaxed_in": "r²SCAN", "starting_structure": "a guess, made by putting other elements into another crystal's structure, and relaxing or resizing it with learned potentials"}, "values": {"plasma_frequency_eV": 1.26, "rms_fermi_velocity_1e5_m_per_s": 1.94, "resistivity_times_mean_free_path_1e-16_ohm_m2": 68.6, "lowest_plasma_frequency_eV": 0.54, "highest_plasma_frequency_eV": 1.49, "resistivity_times_mean_free_path_along_best_axis_1e-16_ohm_m2": 50.1, "resistivity_times_mean_free_path_along_worst_axis_1e-16_ohm_m2": 264, "spin_polarisation_of_current_percent": -32}, "ground_state": {"method": "r²SCAN", "program": "dft", "energy_above_hull_meV_per_atom": 3, "magnetic_order": "ferromagnetic", "kind_of_order_is_decided_in_this_method": false}, "notes_on_the_results": {"notes": ["The plasma frequency is 1.49 eV in the ab plane and 0.54 along c, with a root mean square of 1.26.", "The resistivity times λ is 50.1 × 10⁻¹⁶ Ω m² in the ab plane and 264 along c, with a harmonic mean of 68.6.", "The mean plasma frequency is 0.73 eV for the majority spin and 1.02 eV for the minority spin, which add in squares. In these sums the two spins have 0.13 and 0.36 states per eV and atom, with root-mean-square velocities of 2.20 and 1.83 × 10⁵ m/s. With one relaxation time, the current's spin polarisation is 32%, in favour of the minority spin.", "The remaining notes are on the crystal's structure and ground state.", "The magnetic order is undecided, since a rougher run with opposed spins, which are slight within the atomic spheres, ended near or below parallel spins and wasn't followed up. DFT often gives a metal weak moments that the real one lacks, so this one's may not be real."]}, "run_times": {"this_property": ["r²SCAN single point with band energies, 7 runs (17 atoms, 200 k-points, spin-polarised): from 38 s (bands at 20 k-points) to 5.4 min (bands at 320 k-points) on 16 vCPUs (AMD EPYC), summing to 18 min.", "BoltzTraP2, band interpolation and Boltzmann transport, 4 runs (17 atoms): from 4 s (12 bands, 20 irreducible k-points) to 4 s (13 bands, 301 irreducible k-points) on 4 vCPUs (AMD EPYC), summing to 16 s.", "Together these used 4.8 vCPU-hours."]}}